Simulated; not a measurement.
{"formula": "FeNiPd4", "space_group": "Cmmm", "property": "plasma frequency and Fermi velocity", "method": {"name": "r²SCAN", "program": "The DFT code and BoltzTraP2 26.3.1", "known_error": "In our tests on 28 metals, its plasma frequencies missed the measured ones by 13% in the median and were mostly too high, most of all in the magnets Fe and FeSn, at 1.7 and 2.6 times the measured."}, "notes": ["BoltzTraP2 interpolated the bands from 7488 irreducible k-points. The sums over the Fermi surface are at 300 K, without spin–orbit coupling. The plasma frequency is Drude's, unscreened. All electrons are taken to have one mean free path λ, which isn't calculated. Correlations that make electrons heavier are left out.", "These are the figures of the magnetic order that is given, and can change much with that order.", "The remaining notes are on the crystal's structure and ground state.", "r²SCAN can give a metal moments that are too large, or that the real one lacks, and can choose the wrong order."], "structure": {"cell": {"a": 3.888, "b": 10.988, "c": 3.889}, "sites": [["Fe", "2a", 0, 0, 0], ["Ni", "2c", 0.5, 0, 0.5], ["Pd", "4i", 0, 0.344, 0], ["Pd", "4j", 0, 0.1576, 0.5]], "relaxed_in": "r²SCAN", "starting_structure": "a guess, made by putting other elements into another crystal's structure, and relaxing or resizing it with learned potentials"}, "values": {"plasma_frequency_eV": 5.7, "rms_fermi_velocity_1e5_m_per_s": 5.31, "resistivity_times_mean_free_path_1e-16_ohm_m2": 10.3, "lowest_plasma_frequency_eV": 5.27, "highest_plasma_frequency_eV": 6.07, "resistivity_times_mean_free_path_along_best_axis_1e-16_ohm_m2": 8.67, "resistivity_times_mean_free_path_along_worst_axis_1e-16_ohm_m2": 13.6, "spin_polarisation_of_current_percent": 49}, "ground_state": {"method": "r²SCAN", "program": "dft", "energy_above_hull_meV_per_atom": 0, "magnetic_order": "ferromagnetic"}, "notes_on_the_results": {"notes": ["The plasma frequency is 6.07 eV along a, 5.74 along c and 5.27 along b, with a root mean square of 5.70.", "The resistivity times λ is 8.67 × 10⁻¹⁶ Ω m² along a, 9.72 along c and 13.6 along b, with a harmonic mean of 10.3.", "The mean plasma frequency is 4.92 eV for the majority spin and 2.89 eV for the minority spin, which add in squares. In these sums the two spins have 0.12 and 0.49 states per eV and atom, with root-mean-square velocities of 10.3 and 3.00 × 10⁵ m/s. With one relaxation time, the current's spin polarisation is 49%, in favour of the majority spin."]}, "run_times": {"this_property": ["r²SCAN single point with band energies, 26 runs (6 atoms, 972 k-points, spin-polarised): from 18 s (bands at 156 k-points) to 35 s (bands at 375 k-points) on 16 vCPUs (AMD EPYC), summing to 10 min.", "BoltzTraP2, band interpolation and Boltzmann transport, 4 runs (6 atoms): from 28 s (11 bands, 156 irreducible k-points) to 90 s (12 bands, 2,621 irreducible k-points) on 4 vCPUs (AMD EPYC), summing to 3.1 min.", "BoltzTraP2, band interpolation and Boltzmann transport (6 atoms, 12 bands, 7,488 irreducible k-points): 4.2 min on 32 vCPUs (AMD EPYC).", "Together these used 5.1 vCPU-hours."]}}